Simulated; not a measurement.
{"property": "local vibrational modes of a defect", "host": "rutile SnO₂", "formula": "SnO2", "defect": "In on a site of Sn paired with an interstitial H", "symbol": "In_Sn–H_i", "charge": "0", "space_group_of_the_host": "P4_2/mnm", "series": ["Local modes of an interstitial H paired with another defect, in rutile SnO₂", "Local modes of In_Sn–H_i in rutile SnO₂, by charge", "Local modes of In_Sn–H_i(0) across hosts"], "method": "Every value is calculated by DFT, and not measured, in the plane-wave PAW program VASP 6.6.1, and is in the meta-GGA r²SCAN unless it's under another method's name. The cell has 72 sites, on the lattice of r²SCAN in our DFT code, with one mean-value k-point, a cutoff of 500 eV and the PAW files H_GW, In_d, O_GW_new and Sn_d. Each run began with a rough one in PBEsol. The form and spin that it starts from were the lowest at this charge in HSE06, in a search of many sites, shapes and spins in our DFT code, on an earlier build, in which this charge is stable for some Fermi levels. That leaves out states whose carrier spreads into the host's bands. Such a search misses a lower form in about 4% of cases. r²SCAN relaxed that start, and moved the light atom (H#1) by ±0.02 Å along three axes. The other force constants began as the perfect supercell's in r²SCAN, with guessed springs for new bonds. Those that a local mode needs were then calculated, by further moves along it, until at least 95% of it lay along calculated moves. That analysis is by our own code. To compare methods, the screened hybrid HSE06 and the GGAs PBEsol and RPBE were each set to relax the defect in that cell, and to move it there along the highest of those modes, up to three (only the highest of a degenerate set), allowing for a small change in their shape. All keep that one lattice. Each method's own would change its values. A stretch's anharmonic levels solve Schrödinger's equation on r²SCAN's curve along that mode alone. That leaves out its coupling to bends, rotation and the neighbours' own motion, which matters most for H between two atoms or in a strong hydrogen bond. There is no dispersion term, spin–orbit coupling, temperature or zero-point expansion of the lattice.", "lab_check": "For modes of H, r²SCAN passed a check against 43 measured lines, mostly stretches, in Si, Ge, III–V and II–VI compounds and oxides. Taking the anharmonic fundamental where one is given, it was 3.3% off on average and 12% at worst, and its changes between defects in one host were 15% off, with the right sign in all 61 that were over 3%. Ten of those stretches have only a harmonic value, which was 5% too high on average. With the same anharmonic shifts, HSE06 was about 4% off (mostly too high), PBEsol 6% (mostly too low) and RPBE 3%. Over both H and heavier atoms, 45 isotope shifts were 4.6% off. Most of the measured lines were read in abstracts, reviews and tables, and no mode in a gap of the host's bands was among them.", "known_error": "In 95 defects in oxides, nitrides and other crystals with wide gaps, a cell of about twice this size changed local modes by 0.5% on average and 2.6% at most, but for one that relaxed otherwise. A 2×2×2 k-mesh changed those of about 120 defects by 0.2% on average and 3% at most. Harder PAW files at 950 eV changed 115 defects' modes by 0.5% on average and 7% at most. Moving every atom changed three defects' by at most 0.2%. A mode near a band's edge can count as local in one cell and not in another, and one can be missed if it's weakly localised, above all in a gap, or if it lies mostly on a displaced neighbour. Under 1,000 cm⁻¹ HSE06's values, which come from its forces, are now and then rough. ", "definitions": "A local mode here lies outside the perfect crystal's phonon bands (over 1% above their top, or in a gap and 2.5% clear of them), and has at least 30% of its kinetic energy on the light atoms and their neighbours. The defect's other atoms may have modes of their own, which are given apart, and only where they were calculated and lie over 2% above the bands. The point group is that of the atoms within about 3 Å of the defect, to 0.05 Å. Modes that it makes degenerate are given as one, at their mean, since the cell's shape and its k-points can split them, and can lower the point group too. Wavenumbers are harmonic unless they're called anharmonic, and are for each element's commonest isotope. Whether a mode shows in infrared absorption or Raman scattering isn't calculated. A light atom's force constants and own wavenumbers are with every other atom held, along its three principal axes, and aren't lines of a spectrum. Its quartiles are those of the wavenumbers among which its kinetic energy along that axis is shared once all atoms move. Inside the host's bands these are rough, since they rest mostly on the perfect crystal's force constants, and are no sharp lines. A small v is a vacancy.", "notes": ["The perfect host's force constants were calculated with the PAW file Sn_d_GW in place of Sn_d."], "structure_in_r²SCAN": {"shape": "One In lies on a 6-fold site of Sn, with 6 O at 2.09 to 2.29 Å and 1 H at 2.62 Å. One H lies between the sites, with 1 O at 0.98 Å. Those two atoms are 2.62 Å apart.", "point_group": "C1", "atoms_Å": {"H#1": "0.000 0.000 0.000", "O#2": "-0.639 -0.747 0.026", "In#3": "0.216 -1.987 -1.697", "O#4": "0.997 1.812 -0.035"}, "largest_force_left_eV/Å": 0.007}, "electrons_in_r²SCAN": {"net_spin_μB": 0, "least_gap_within_one_spin_at_the_k_point_eV": 3.09, "energies_of_other_net_spins_above_it_unrelaxed_eV": {"2 μB": 3.07}}, "top_of_the_host's_phonon_bands_in_r²SCAN": "774 cm⁻¹, from the force constants of a perfect cell of 120 sites. Those lack the long-range field of the longest longitudinal optical waves, which may lie higher, or in a gap. Without that field a gap among the optical bands can also close, and a mode in it then isn't listed.", "local_modes": [{"r²SCAN_wavenumber_cm⁻¹": 3426, "degeneracy": 1, "lies": "343% above the host's phonon bands", "motion": "It mainly stretches O#2–H#1.", "shares_of_its_kinetic_energy": {"H#1": 0.94, "O#2": 0.06}, "moves_for_a_longest_of_1": {"H#1": "0.67 0.74 -0.03", "O#2": "-0.04 -0.05 0.00"}, "changes_of_bonds_with_those_moves": {"H#1–O#2": 1.06}, "direction_of_H#1's_move": "88° from the c axis", "isotopes_in_r²SCAN": [{"change": "D in place of H at H#1", "wavenumber_cm⁻¹": 2493, "shift_cm⁻¹": -932.5, "ratio_of_H's_to_D's": 1.374}, {"change": "¹⁸O in place of ¹⁶O at O#2", "wavenumber_cm⁻¹": 3415, "shift_cm⁻¹": -11.0}], "anharmonic_in_r²SCAN": {"fundamental_cm⁻¹": 3202, "change_from_the_harmonic_%": -6.5, "first_overtone_cm⁻¹": 6158, "fundamental_with_D_cm⁻¹": 2377, "ratio_of_H's_to_D's": 1.347, "change_in_O#2–H#1_in_Å_and_energy_in_eV": ["-0.259 2.865", "-0.130 0.482", "0.000 0.000", "0.130 0.251", "0.259 0.738", "0.389 1.225", "0.518 1.610"], "notes": ["Of the terms that are left out, the neighbours' giving way to its mean pull would by itself lower it by roughly 2%."]}, "by_method_cm⁻¹": {"r²SCAN": 3426, "HSE06": 3520, "PBEsol": 3116, "RPBE": 3190}, "methods'_range_as_%_of_their_mean": 12.2}, {"r²SCAN_wavenumber_cm⁻¹": 1171, "degeneracy": 1, "lies": "51% above the host's phonon bands", "motion": "H#1 moves across its bond to O#2: a bend, or wag.", "shares_of_its_kinetic_energy": {"H#1": 0.95, "O#2": 0.04}, "moves_for_a_longest_of_1": {"H#1": "-0.75 0.65 -0.15"}, "direction_of_H#1's_move": "82° from the c axis", "isotopes_in_r²SCAN": [{"change": "D in place of H at H#1", "wavenumber_cm⁻¹": 854, "shift_cm⁻¹": -316.9, "ratio_of_H's_to_D's": 1.371}, {"change": "¹⁸O in place of ¹⁶O at O#2", "wavenumber_cm⁻¹": 1168, "shift_cm⁻¹": -2.3}], "by_method_cm⁻¹": {"r²SCAN": 1171, "HSE06": 1183, "PBEsol": 1162, "RPBE": 1183}, "methods'_range_as_%_of_their_mean": 1.9}, {"r²SCAN_wavenumber_cm⁻¹": 796, "degeneracy": 1, "lies": "3% above the host's phonon bands, but so near them that the longest longitudinal optical waves, which the cell lacks, may reach it", "motion": "H#1 moves across its bond to O#2: a bend, or wag.", "shares_of_its_kinetic_energy": {"H#1": 0.81, "O#2": 0.1}, "moves_for_a_longest_of_1": {"H#1": "-0.10 0.11 0.99", "O#2": "-0.01 -0.01 -0.09"}, "direction_of_H#1's_move": "9° from the c axis", "isotopes_in_r²SCAN": [{"change": "D in place of H at H#1", "no_value": "It then mixes with other modes, or no longer counts as local."}, {"change": "¹⁸O in place of ¹⁶O at O#2", "wavenumber_cm⁻¹": 792, "shift_cm⁻¹": -4.2}], "by_method_cm⁻¹": {"r²SCAN": 796, "HSE06": 794, "PBEsol": 824, "RPBE": 858}, "methods'_range_as_%_of_their_mean": 7.8}], "light_atoms_in_r²SCAN": [{"atom": "H#1", "neighbours_Å": {"O#2": 0.983}, "nearest_N_O_or_F_that_it_faces": "O#4, at 2.07 Å from it and 3.04 Å from O#2, with an angle of 168° at the H", "principal_axes": [{"axis": "-0.67 -0.74 0.03", "force_constant_eV/Å²": 41.0, "own_wavenumber_cm⁻¹": 3326, "quartiles_cm⁻¹": [3430, 3430, 3430]}, {"axis": "-0.74 0.66 -0.14", "force_constant_eV/Å²": 4.89, "own_wavenumber_cm⁻¹": 1149, "quartiles_cm⁻¹": [1170, 1170, 1170]}, {"axis": "-0.09 0.12 0.99", "force_constant_eV/Å²": 2.08, "own_wavenumber_cm⁻¹": 748, "quartiles_cm⁻¹": [800, 800, 800]}], "harmonic_zero_point_energy_saved_by_D_meV": 92}], "bonds_by_method_Å": {"H#1–O#2": {"r²SCAN": 0.983, "HSE06": 0.978, "PBEsol": 1.007, "RPBE": 0.997}, "H#1···O#4": {"r²SCAN": 2.069, "HSE06": 2.093, "PBEsol": 1.915, "RPBE": 1.873}}, "host_crystal": {"primitive_cell_Å": ["0.0000 0.0000 3.2007", "4.7596 0.0000 0.0000", "0.0000 4.7596 0.0000"], "supercell_matrices": {"72 sites": [[-3, 0, 0], [1, -2, 0], [0, 1, 2]]}}, "run_times": ["r²SCAN relaxation, force constants and local modes, in VASP, in the small cell (73 atoms): 2,482 s on 16 vCPUs (AMD EPYC).", "HSE06 relaxation and displacements, in VASP, in the small cell (73 atoms): 2,176 s on 32 vCPUs (AMD EPYC).", "PBEsol relaxation and displacements, in VASP, in the small cell (73 atoms): 901 s on 16 vCPUs (Intel Xeon).", "RPBE relaxation and displacements, in VASP, in the small cell (73 atoms): 572 s on 16 vCPUs (AMD EPYC).", "r²SCAN single point at another spin, in VASP, in the small cell (73 atoms): 241 s on 16 vCPUs (AMD EPYC)."]}